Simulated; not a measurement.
{"formula": "RaRhF6", "space_group": "R-3m", "property": "effective masses", "method": {"name": "r²SCAN without spin–orbit coupling or phonons, as the bare bands' conductivity masses, averaged over each edge's carriers at 300 K", "program": "The DFT code and BoltzTraP2 26.3.1"}, "notes": ["A carrier's mass is the harmonic mean over directions.", "The distance to the next band is the least at one k-point, among the states within 0.1 eV of the edge.", "The masses are averaged over magnetic domains.", "A density-of-states mass is that of one band with both spins which would hold as many carriers.", "Spin–orbit coupling on its heavy atoms can change the masses markedly.", "The moments are held in their order, which a real crystal may have lost at 300 K. Another order, even of nearly the same energy, can halve or double a heavy mass.", "Coordinates of k are in the reciprocal axes of the conventional cell.", "The remaining notes are on the crystal's structure and ground state.", "Nearly all the compounds of Ra from which the hull is built are copies of like elements' compounds, so a missing competing phase is likelier than usual.", "The magnetic orders were compared without spin–orbit coupling, which is strong on Rh, and can change which is lowest.", "r²SCAN can choose the wrong magnetic order, or give one to a crystal that really has none."], "caution": "Some of these results are doubtful; see the notes after them.", "values": {"electron_mass_mₑ": 23, "electron_masses_by_direction_mₑ": {"in the ab plane": 25, "along c": 20}, "electron_density_of_states_mass_mₑ": 8.3, "effective_density_of_conduction_states_at_300_K_per_cm3": 6e+20, "conduction_bottom_at": "zone-boundary point k = (0.5, 0.5, 0)", "distance_to_the_next_conduction_band_of_its_spin_eV": 2.35, "distance_to_the_conduction_bottom_of_the_other_spin_eV": 2.16, "hole_mass_mₑ": 8.6, "hole_masses_by_direction_mₑ": {"in the ab plane": 7.8, "along c": 11}, "hole_density_of_states_mass_mₑ": 5.4, "effective_density_of_valence_states_at_300_K_per_cm3": 3.2e+20, "valence_top_at": "zone-boundary point k = (0.5, 0.5, 0)", "distance_to_the_next_valence_band_of_its_spin_eV": 0.02, "distance_to_the_valence_top_of_the_other_spin_eV": 0.29}, "structure": {"cell": {"a": 7.602, "c": 7.353}, "sites": [["Ra", "3a", 0, 0, 0], ["Rh", "3b", 0, 0, 0.5], ["F", "18h", 0.1159, 0.8841, 0.6581]], "relaxed_in": "r²SCAN", "starting_structure": "a guess, made by putting other elements into another crystal's structure, with its cell estimated from like compounds, by learned potentials and a fit to DFT's volumes"}, "ground_state": {"method": "r²SCAN", "program": "dft", "energy_above_hull_meV_per_atom": 0, "magnetic_order": "ferromagnetic", "kind_of_order_is_decided_in_this_method": false}, "notes_on_the_results": {"notes": ["The gap of these bands, 0.42 eV, is well under HSE06's, 2.23, so their edges may be other states than the real ones, or have other shapes.", "The remaining notes are on the crystal's structure and ground state.", "The magnetic order is undecided, since the lowest states are too close to rank with confidence.", "A distortion to a lower symmetry strains the crystal by up to 2.2% and shifts atoms by up to 0.02 Å, which is averaged out in the structure that is given.", "Without a U, the gap in r²SCAN of a compound with moments on an open d shell can be several times too narrow."], "on_the_method": {"known_error": "We have no test on magnets or on bands as narrow as its electrons' and holes', whose masses depend strongly on the functional, and whose real carriers often hop as small polarons."}}, "run_times": {"this_property": ["r²SCAN single point with band energies, 4 runs (8 atoms, 320 k-points, spin-polarised): from 16 s (bands at 284 k-points) to 49 s (bands at 320 k-points) on 16 vCPUs, summing to 1.9 min.", "BoltzTraP2, band interpolation and Boltzmann transport (8 atoms, 5 bands, 389 irreducible k-points): 6 s on 4 vCPUs (AMD EPYC).", "Together these used 31 vCPU-minutes."]}}